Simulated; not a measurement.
{"material": "amorphous Si₄₆La₄₃Al₁₁ oxide", "family": "silicate, aluminate and oxynitride glasses", "design": {"Al": 11, "Mg": 0, "Sr": 0, "La": 43, "Y": 0, "Sc": 0, "Ta": 0, "Ti": 0, "nitrogen": 0}, "nominal_atomic_percent": {"Si": 16.85, "La": 15.75, "Al": 4.03, "O": 63.37}, "method": "One small cell of this glass, which a learned potential quenched from the melt. r²SCAN in the DFT code relaxed the atoms without spin, in a cell whose volume the potential had set, and HSE06 was run on the result. A gap lies between a cell's highest filled and lowest empty levels at Γ, so tail and defect states count. The formation energy is from the elements' crystals and O₂ and N₂ molecules, with no correction. The quench is many orders of magnitude faster than any real melt's, and the glass has no hydrogen or pores, so a deposited film may be denser or lighter. This composition may crystallise or unmix when it is really melted.", "check_against_measurements": "None of these values has been checked against measurements.", "atoms_in_the_cell": {"Al": 4, "La": 12, "O": 50, "Si": 13}, "shows_crystalline_order": false, "formation_energy_ev_per_atom": -3.32, "r2scan_gap_ev": 4.511, "hse06_gap_ev": 5.708, "relaxation": {"converged": true, "steps": 7, "energy_change_ev": -0.082, "largest_force_left_ev_per_angstrom": 0.053}, "structure_from_the_learned_potential": {"cubic_cell_side_angstrom": 10.471, "positions_angstrom": {"Al": [[5.988, 7.082, 6.685], [0.852, 1.747, 3.325], [8.264, 4.63, 0.443], [9.957, 3.578, 5.841]], "La": [[4.869, 1.857, 2.303], [4.679, 4.441, 9.14], [0.294, 5.738, 9.061], [2.378, 5.164, 1.88], [6.643, 4.228, 4.99], [6.259, 0.429, 6.055], [9.097, 0.194, 1.412], [3.176, 0.845, 8.653], [5.226, 8.215, 10.042], [0.525, 7.855, 3.633], [9.937, 9.782, 8.284], [7.061, 8.104, 3.688]], "O": [[2.544, 1.127, 3.318], [5.684, 10.348, 8.929], [2.162, 9.153, 2.144], [9.535, 7.554, 7.706], [10.461, 10.395, 3.607], [1.026, 3.19, 6.612], [8.8, 6.321, 0.215], [8.611, 4.06, 9.262], [9.181, 7.475, 5.007], [4.734, 4.154, 2.631], [7.495, 6.177, 6.436], [6.519, 4.564, 0.637], [2.988, 7.554, 6.337], [3.175, 9.346, 10.195], [8.531, 2.974, 6.719], [4.582, 9.98, 3.134], [6.766, 7.813, 1.236], [1.687, 7.164, 0.384], [2.825, 2.823, 0.902], [0.729, 4.12, 0.246], [2.364, 9.361, 4.678], [6.352, 3.788, 7.707], [4.024, 10.16, 6.597], [9.07, 8.331, 2.1], [9.014, 10.463, 6.207], [2.877, 4.861, 5.801], [8.912, 3.853, 1.856], [2.756, 6.584, 3.854], [0.449, 1.691, 1.536], [7.573, 1.667, 8.807], [10.033, 1.966, 4.701], [0.52, 9.557, 0.056], [1.197, 1.714, 9.477], [6.823, 0.828, 0.824], [5.093, 2.181, 9.939], [10.006, 5.325, 6.627], [5.033, 6.207, 5.44], [5.829, 2.151, 4.552], [2.355, 4.919, 8.351], [8.418, 8.988, 10.091], [7.922, 0.142, 3.868], [0.874, 3.557, 3.236], [0.09, 5.847, 2.65], [9.092, 4.353, 4.411], [6.591, 5.861, 3.041], [5.403, 6.794, 8.302], [4.532, 6.113, 0.944], [6.326, 8.615, 5.884], [1.629, 9.652, 7.319], [3.562, 2.864, 7.484]], "Si": [[6.319, 1.123, 9.771], [3.395, 6.314, 5.311], [7.796, 3.193, 8.139], [2.386, 3.908, 7.038], [1.281, 2.576, 0.379], [5.642, 5.278, 1.845], [9.072, 6.652, 6.418], [1.856, 8.782, 0.514], [9.308, 0.474, 4.697], [2.99, 10.02, 3.303], [2.777, 9.19, 6.271], [9.928, 4.397, 3.003], [8.324, 7.797, 0.723]]}}, "structure_relaxed_by_dft": {"cubic_cell_side_angstrom": 10.471, "positions_angstrom": {"Al": [[6.013, 7.085, 6.705], [0.819, 1.737, 3.328], [8.258, 4.64, 0.458], [9.952, 3.587, 5.844]], "La": [[4.854, 1.843, 2.282], [4.667, 4.467, 9.127], [0.303, 5.736, 9.082], [2.395, 5.127, 1.929], [6.604, 4.212, 4.966], [6.252, 0.42, 6.086], [9.077, 0.193, 1.407], [3.174, 0.856, 8.634], [5.241, 8.253, 10.061], [0.545, 7.846, 3.587], [9.926, 9.766, 8.258], [7.122, 8.056, 3.726]], "O": [[2.513, 1.137, 3.341], [5.71, 10.366, 8.897], [2.134, 9.186, 2.136], [9.542, 7.552, 7.713], [10.442, 10.383, 3.604], [1.039, 3.171, 6.573], [8.786, 6.332, 0.232], [8.627, 4.081, 9.272], [9.248, 7.492, 5.026], [4.761, 4.15, 2.669], [7.52, 6.19, 6.405], [6.514, 4.532, 0.638], [2.97, 7.539, 6.347], [3.184, 9.374, 10.209], [8.537, 2.99, 6.741], [4.546, 10.009, 3.088], [6.776, 7.846, 1.263], [1.715, 7.166, 0.424], [2.825, 2.801, 0.954], [0.768, 4.118, 0.263], [2.369, 9.35, 4.673], [6.361, 3.815, 7.722], [4.013, 10.126, 6.61], [9.1, 8.329, 2.085], [8.971, 10.469, 6.2], [2.895, 4.855, 5.768], [8.908, 3.855, 1.864], [2.771, 6.596, 3.857], [0.426, 1.679, 1.534], [7.566, 1.709, 8.833], [9.974, 1.956, 4.683], [0.52, 9.526, 0.01], [1.21, 1.724, 9.49], [6.793, 0.837, 0.807], [5.055, 2.179, 9.91], [10.038, 5.329, 6.641], [5.04, 6.234, 5.447], [5.879, 2.124, 4.545], [2.332, 4.94, 8.303], [8.399, 8.989, 10.087], [7.909, 0.08, 3.847], [0.858, 3.544, 3.25], [0.094, 5.833, 2.658], [9.08, 4.363, 4.419], [6.61, 5.848, 3.015], [5.412, 6.802, 8.319], [4.543, 6.087, 0.942], [6.352, 8.62, 5.9], [1.598, 9.633, 7.291], [3.565, 2.895, 7.478]], "Si": [[6.298, 1.145, 9.76], [3.404, 6.318, 5.311], [7.804, 3.224, 8.152], [2.385, 3.916, 7.008], [1.292, 2.564, 0.397], [5.648, 5.258, 1.84], [9.098, 6.647, 6.42], [1.864, 8.788, 0.504], [9.282, 0.452, 4.682], [2.96, 10.038, 3.302], [2.764, 9.169, 6.268], [9.921, 4.392, 3.015], [8.318, 7.804, 0.726]]}}, "run_times": ["a learned potential's quench at 7 K/ps in LAMMPS, 4 melts to a run, 4 runs (396 to 404 atoms): 4,003 to 4,147 s each on 4 vCPUs (AMD EPYC).", "a learned potential's quench of 6 small cells in LAMMPS (82 atoms): 190 s on 4 vCPUs (AMD EPYC).", "r²SCAN relaxation, 6 runs (79 to 82 atoms): 43 to 82 s each on 16 vCPUs (AMD EPYC, Intel Xeon).", "r²SCAN single point, 6 runs (79 to 82 atoms): 8 to 16 s each on 16 vCPUs (AMD EPYC, Intel Xeon).", "HSE06 single point, 6 runs (79 to 82 atoms): 15 to 34 s each on 16 vCPUs (AMD EPYC, Intel Xeon)."]}